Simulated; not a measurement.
{"series": "Adsorption of trimethylsilyl compounds, Me3SiX, on Si(111), with one H on each top Si atom", "what_changes": "the group X", "about": "These values are gathered from the members' own records, and the series may have further members that aren't given here. A pair of members is compared in the methods that have both. The methods disagree on it if two put it in opposite orders, each by more than any stated margin, and it's otherwise too close to tell if one is within that margin. Signs are counted likewise. A percentage is null where the mean size is within the margin. Agreement between methods doesn't show that they're right.", "quantities": [{"quantity": "adsorption energy, in eV", "methods_and_checks": ["Plane-wave PAW DFT, with one adsorbate in a periodic slab's cell. A learned potential proposed the poses, r²SCAN+rVV10 relaxed the best, and the other functionals took its lowest structure, which they relaxed again on metals and left as it was elsewhere, so another form may be lower in them. Each value is for the lowest structure found in which the adsorbate stays whole, counted from the clean slab and the free adsorbate, and is negative for binding. A member that reacted in every start, or in effect in its lowest structure, is missing. Reactions weren't searched for and no barrier was calculated, so a member with no remark on a lower product may be only metastable too. Members can also differ in their cell, as each one's coverage shows, and unlike surfaces in their slab's thickness and in how fully they're ended."], "members": [{"member": "SiHMe3", "note": "0.9 per nm²; no bond to the surface; its class is unchecked against measurements", "r²SCAN+rVV10": -0.25, "rev-vdW-DF2": -0.27, "RPBE-D3": -0.28, "HSE06-D3": -0.36, "ωB97M-V": -0.32}, {"member": "SiMe4", "note": "0.9 per nm²; no bond to the surface; its class is unchecked against measurements", "r²SCAN+rVV10": -0.26, "rev-vdW-DF2": -0.28, "RPBE-D3": -0.29, "HSE06-D3": -0.38, "ωB97M-V": -0.34}, {"member": "SiMe3F", "note": "0.9 per nm²; no bond to the surface; its class is unchecked against measurements", "r²SCAN+rVV10": -0.25, "rev-vdW-DF2": -0.27, "RPBE-D3": -0.29, "HSE06-D3": -0.37, "ωB97M-V": -0.32}, {"member": "SiMe3Cl", "note": "0.9 per nm²; no bond to the surface; its class is unchecked against measurements", "r²SCAN+rVV10": -0.27, "rev-vdW-DF2": -0.29, "RPBE-D3": -0.3, "HSE06-D3": -0.4, "ωB97M-V": -0.35}, {"member": "SiMe3(OH)", "note": "0.9 per nm²; no bond to the surface; its class is unchecked against measurements", "r²SCAN+rVV10": -0.27, "rev-vdW-DF2": -0.27, "RPBE-D3": -0.3, "HSE06-D3": -0.37, "ωB97M-V": -0.32}, {"member": "SiMe3(OMe)", "note": "0.9 per nm²; no bond to the surface; its class is unchecked against measurements", "r²SCAN+rVV10": -0.3, "rev-vdW-DF2": -0.32, "RPBE-D3": -0.33, "HSE06-D3": -0.42, "ωB97M-V": -0.39}, {"member": "SiMe3(NMe2)", "note": "0.9 per nm²; no bond to the surface; its class is unchecked against measurements", "r²SCAN+rVV10": -0.38, "rev-vdW-DF2": -0.41, "RPBE-D3": -0.4, "HSE06-D3": -0.51, "ωB97M-V": -0.45}, {"member": "SiMe3(NHSiMe3)", "note": "0.9 per nm²; no bond to the surface; its class is unchecked against measurements", "r²SCAN+rVV10": -0.39, "rev-vdW-DF2": -0.43, "RPBE-D3": -0.45, "HSE06-D3": -0.57, "ωB97M-V": -0.51}], "agreement": {"margin": 0.05, "all methods": {"on_each_member's_sign": {"agree": 8, "disagree": 0}, "on_each_pair's_order": {"agree": 12, "disagree": 0, "too_close_to_tell": 16}}, "rev-vdW-DF2 against r²SCAN+rVV10": {"on_each_member's_sign": {"agree": 8, "disagree": 0}, "on_each_pair's_order": {"agree": 12, "disagree": 0, "too_close_to_tell": 16}, "mean_difference": -0.0212, "mean_absolute_difference_as_percent_of_the_mean_size": 7.2, "mean_absolute_difference_in_changes_between_members_as_percent_of_their_mean_size": 18.9}, "RPBE-D3 against r²SCAN+rVV10": {"on_each_member's_sign": {"agree": 8, "disagree": 0}, "on_each_pair's_order": {"agree": 12, "disagree": 0, "too_close_to_tell": 16}, "mean_difference": -0.0337, "mean_absolute_difference_as_percent_of_the_mean_size": 11.4, "mean_absolute_difference_in_changes_between_members_as_percent_of_their_mean_size": 18.9}, "HSE06-D3 against r²SCAN+rVV10": {"on_each_member's_sign": {"agree": 8, "disagree": 0}, "on_each_pair's_order": {"agree": 12, "disagree": 0, "too_close_to_tell": 16}, "mean_difference": -0.126, "mean_absolute_difference_as_percent_of_the_mean_size": 42.6, "mean_absolute_difference_in_changes_between_members_as_percent_of_their_mean_size": 39.4}, "ωB97M-V against r²SCAN+rVV10": {"on_each_member's_sign": {"agree": 8, "disagree": 0}, "on_each_pair's_order": {"agree": 12, "disagree": 0, "too_close_to_tell": 16}, "mean_difference": -0.0788, "mean_absolute_difference_as_percent_of_the_mean_size": 26.6, "mean_absolute_difference_in_changes_between_members_as_percent_of_their_mean_size": 36.0}}}]}